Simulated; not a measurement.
{"series": "Pairs of Si on a site of Ga with a defect on a site of Ga in β-Ga2O3, at the charge 0", "what_changes": "the partner", "about": "These values are gathered from the members' own records, and the series may have further members that aren't given here. A pair of members is compared in the methods that have both. The methods disagree on it if two put it in opposite orders, each by more than any stated margin, and it's otherwise too close to tell if one is within that margin. Signs are counted likewise. A percentage is null where the mean size is within the margin. Agreement between methods doesn't show that they're right.", "quantities": [{"quantity": "the relaxation volume, in Å³", "methods_and_checks": ["Plane-wave PAW DFT, from supercells' stresses, with each method on its own lattice. Against measurements, and as a share of their mean size, HSE06 missed the volumes of 12 dopants in Si, Ge, GaAs and diamond by 20% on average, the pressure shifts of 16 levels in Si, Ge, GaAs and InP by 19%, and the traceless dipoles of 6 defects in Si and diamond by 26%, with every clear sign right. Most of those levels' shifts are largely the band's own. No other host was checked, and so no oxide or nitride."], "members": [{"member": "Be on a site of Ga", "HSE06": -12.5, "DD-r²SCAN": -12.0, "r²SCAN": -12.4}, {"member": "Ca on a site of Ga", "HSE06": 7.7, "DD-r²SCAN": 7.7, "r²SCAN": 7.6, "HSEsol": 7.3}, {"member": "Fe on a site of Ga", "HSE06": 0.2, "DD-r²SCAN": 0.4, "r²SCAN": 0.1}, {"member": "Li on a site of Ga", "HSE06": -2.7, "DD-r²SCAN": -2.7, "r²SCAN": -3.5}, {"member": "Mg on a site of Ga", "HSE06": -1.8, "DD-r²SCAN": -1.7, "r²SCAN": -1.9, "HSEsol": -1.7}, {"member": "Zn on a site of Ga", "HSE06": -2.2, "DD-r²SCAN": -2.2, "r²SCAN": -2.4}], "agreement": {"margin": 0.7, "all methods": {"on_each_member's_sign": {"agree": 5, "disagree": 0, "too_close_to_tell": 1}, "on_each_pair's_order": {"agree": 13, "disagree": 0, "too_close_to_tell": 2}}, "DD-r²SCAN against HSE06": {"on_each_member's_sign": {"agree": 5, "disagree": 0, "too_close_to_tell": 1}, "on_each_pair's_order": {"agree": 13, "disagree": 0, "too_close_to_tell": 2}, "mean_difference": 0.133, "mean_absolute_difference_as_percent_of_the_mean_size": 3.0, "mean_absolute_difference_in_changes_between_members_as_percent_of_their_mean_size": 2.9}, "r²SCAN against HSE06": {"on_each_member's_sign": {"agree": 5, "disagree": 0, "too_close_to_tell": 1}, "on_each_pair's_order": {"agree": 13, "disagree": 0, "too_close_to_tell": 2}, "mean_difference": -0.2, "mean_absolute_difference_as_percent_of_the_mean_size": 5.2, "mean_absolute_difference_in_changes_between_members_as_percent_of_their_mean_size": 4.4}, "HSEsol against HSE06": {"on_each_member's_sign": {"agree": 2, "disagree": 0}, "on_each_pair's_order": {"agree": 1, "disagree": 0}, "mean_difference": -0.15, "mean_absolute_difference_as_percent_of_the_mean_size": 5.3, "mean_absolute_difference_in_changes_between_members_as_percent_of_their_mean_size": 5.3}}}]}